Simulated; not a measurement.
{"series": "The cleavage of fcc crystals on (1 1 1), with Ti on their sites, 1 in 4 cells", "what_changes": "the crystal", "about": "These values are gathered from the members' own records, and the series may have further members that aren't given here. A pair of members is compared in the methods that have both. The methods disagree on it if two put it in opposite orders, each by more than any stated margin, and it's otherwise too close to tell if one is within that margin. Signs are counted likewise. A percentage is null where the mean size is within the margin. Agreement between methods doesn't show that they're right.", "quantities": [{"quantity": "the change in the relaxed work of separation, in eV for each guest", "methods_and_checks": ["The work of separation is the energy to part the crystal at a cut, per unit area, and so is the sum of the two new faces' energies. The rigid one moves the two sides apart with no atom relaxed, and the traction is its slope with the opening. The relaxed work's change for each guest is the guest's energy on the new face less that in the crystal, which is the segregation energy in Rice and Wang's theory of embrittlement. A negative one weakens the crystal. The number of guests is fixed, as in a fast fracture, and every cell is neutral. r²SCAN relaxed a member in VASP 6.6.1 (a patched build), and any other functional is a single point on its structures, strained to its own lattice but for HSE06 and r²SCAN+rVV10. On the cases calculated so far, the main method missed its check against published measurements, most of them taken from abstracts or at second hand: against solutes' measured enthalpies of segregation to elements' surfaces, the sign was right in 63 of 69. The size was off by 85% (0.33 eV) at the median of 30, and typically 1.7 times the measured one, and the order was right in 87% of the pairs whose measurements differ by over 30%."], "members": [{"member": "Al", "note": "From either of two starts, a single point for PBEsol's value kept under half the moments of the state that it repeats, so it may be another magnetic state's. From either of two starts, a single point for RPBE's value kept under half the moments of the state that it repeats, so it may be another magnetic state's.", "r2SCAN": 0.31, "PBEsol": 0.41, "RPBE": 0.34, "r2SCAN+rVV10": 0.33}, {"member": "Cu", "note": "From either of two starts, a single point for PBEsol's value kept under half the moments of the state that it repeats, so it may be another magnetic state's.", "r2SCAN": -0.13, "PBEsol": -0.08, "RPBE": 0.14, "r2SCAN+rVV10": -0.14}, {"member": "Rh", "note": "From either of two starts, a single point for PBEsol's value kept under half the moments of the state that it repeats, so it may be another magnetic state's. From either of two starts, a single point for RPBE's value kept under half the moments of the state that it repeats, so it may be another magnetic state's. r²SCAN gave the host's atoms at the faces moments of up to 0.49 μB, though the crystal isn't a magnet. It tends to overstate metals' magnetism.", "r2SCAN": 0.35, "PBEsol": 0.26, "RPBE": 0.36, "r2SCAN+rVV10": 0.29}, {"member": "Ir", "r2SCAN": 0.43, "PBEsol": 0.39, "RPBE": 0.44, "r2SCAN+rVV10": 0.37}], "agreement": {"margin": 0.03, "all methods": {"on_each_member's_sign": {"agree": 3, "disagree": 1}, "on_each_pair's_order": {"agree": 4, "disagree": 1, "too_close_to_tell": 1}}, "PBEsol against r2SCAN": {"on_each_member's_sign": {"agree": 4, "disagree": 0}, "on_each_pair's_order": {"agree": 4, "disagree": 1, "too_close_to_tell": 1}, "mean_difference": 0.005, "mean_absolute_difference_as_percent_of_the_mean_size": 23.0, "mean_absolute_difference_in_changes_between_members_as_percent_of_their_mean_size": 38.4}, "RPBE against r2SCAN": {"on_each_member's_sign": {"agree": 3, "disagree": 1}, "on_each_pair's_order": {"agree": 5, "disagree": 0, "too_close_to_tell": 1}, "mean_difference": 0.08, "mean_absolute_difference_as_percent_of_the_mean_size": 26.2, "mean_absolute_difference_in_changes_between_members_as_percent_of_their_mean_size": 46.5}, "r2SCAN+rVV10 against r2SCAN": {"on_each_member's_sign": {"agree": 4, "disagree": 0}, "on_each_pair's_order": {"agree": 5, "disagree": 1}, "mean_difference": -0.0275, "mean_absolute_difference_as_percent_of_the_mean_size": 12.3, "mean_absolute_difference_in_changes_between_members_as_percent_of_their_mean_size": 16.9}}}, {"quantity": "the change in the peak of the rigid traction, in per cent", "methods_and_checks": ["The work of separation is the energy to part the crystal at a cut, per unit area, and so is the sum of the two new faces' energies. The rigid one moves the two sides apart with no atom relaxed, and the traction is its slope with the opening. The relaxed work's change for each guest is the guest's energy on the new face less that in the crystal, which is the segregation energy in Rice and Wang's theory of embrittlement. A negative one weakens the crystal. The number of guests is fixed, as in a fast fracture, and every cell is neutral. r²SCAN relaxed a member in VASP 6.6.1 (a patched build), and any other functional is a single point on its structures, strained to its own lattice but for HSE06 and r²SCAN+rVV10. On the cases calculated so far, the main method missed its check against published measurements, most of them taken from abstracts or at second hand: against solutes' measured enthalpies of segregation to elements' surfaces, the sign was right in 63 of 69. The size was off by 85% (0.33 eV) at the median of 30, and typically 1.7 times the measured one, and the order was right in 87% of the pairs whose measurements differ by over 30%."], "members": [{"member": "Al", "note": "From either of two starts, a single point for PBEsol's value kept under half the moments of the state that it repeats, so it may be another magnetic state's. From either of two starts, a single point for RPBE's value kept under half the moments of the state that it repeats, so it may be another magnetic state's.", "r2SCAN": 11.3, "PBEsol": 18.7, "RPBE": 16.4, "r2SCAN+rVV10": 11.7}, {"member": "Cu", "note": "From either of two starts, a single point for PBEsol's value kept under half the moments of the state that it repeats, so it may be another magnetic state's.", "r2SCAN": -1.0, "PBEsol": -1.2, "RPBE": 1.9, "r2SCAN+rVV10": -0.8}, {"member": "Rh", "note": "From either of two starts, a single point for PBEsol's value kept under half the moments of the state that it repeats, so it may be another magnetic state's. From either of two starts, a single point for RPBE's value kept under half the moments of the state that it repeats, so it may be another magnetic state's. r²SCAN gave the host's atoms at the faces moments of up to 0.49 μB, though the crystal isn't a magnet. It tends to overstate metals' magnetism.", "r2SCAN": 1.9, "PBEsol": -0.6, "RPBE": 1.4, "r2SCAN+rVV10": 1.2}, {"member": "Ir", "r2SCAN": 1.3, "PBEsol": 0.2, "RPBE": 0.9, "r2SCAN+rVV10": 0.9}], "agreement": {"margin": 1.0, "all methods": {"on_each_member's_sign": {"agree": 1, "disagree": 1, "too_close_to_tell": 2}, "on_each_pair's_order": {"agree": 3, "disagree": 0, "too_close_to_tell": 3}}, "PBEsol against r2SCAN": {"on_each_member's_sign": {"agree": 1, "disagree": 0, "too_close_to_tell": 3}, "on_each_pair's_order": {"agree": 4, "disagree": 0, "too_close_to_tell": 2}, "mean_difference": 0.9, "mean_absolute_difference_as_percent_of_the_mean_size": 72.3, "mean_absolute_difference_in_changes_between_members_as_percent_of_their_mean_size": 81.6}, "RPBE against r2SCAN": {"on_each_member's_sign": {"agree": 2, "disagree": 0, "too_close_to_tell": 2}, "on_each_pair's_order": {"agree": 3, "disagree": 0, "too_close_to_tell": 3}, "mean_difference": 1.77, "mean_absolute_difference_as_percent_of_the_mean_size": 57.4, "mean_absolute_difference_in_changes_between_members_as_percent_of_their_mean_size": 53.6}, "r2SCAN+rVV10 against r2SCAN": {"on_each_member's_sign": {"agree": 2, "disagree": 0, "too_close_to_tell": 2}, "on_each_pair's_order": {"agree": 5, "disagree": 0, "too_close_to_tell": 1}, "mean_difference": -0.125, "mean_absolute_difference_as_percent_of_the_mean_size": 11.0, "mean_absolute_difference_in_changes_between_members_as_percent_of_their_mean_size": 10.4}}}]}